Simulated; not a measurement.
{"series": "Ordered monolayers: R = phenyl; bare Ni(111); 3.21 molecules per nm²", "what_changes": "the head", "about": "These values are gathered from the members' own records, and the series may have further members that aren't given here. A pair of members is compared in the methods that have both. The methods disagree on it if two put it in opposite orders, each by more than any stated margin, and it's otherwise too close to tell if one is within that margin. Signs are counted likewise. A percentage is null where the mean size is within the margin. Agreement between methods doesn't show that they're right.", "quantities": [{"quantity": "the energy of the equation, per molecule, in eV", "methods_and_checks": ["Plane-wave PAW DFT in VASP 6.6.1, at 0 K with no vibrations. rev-vdW-DF2 relaxed the structures, and r²SCAN+rVV10, optB88-vdW and BEEF-vdW are single points on those. These calculations missed our marks against measured monolayers, as their changes of work function are off by 69 to 87%, mostly too negative, and their energies are unchecked. A second, harder search of 55 random layers found a packing over 0.1 eV lower for 3 of them, by up to 0.3 eV (16%). It moved their changes of work function, which depend strongly on the packing, by about 0.14 eV (12%) on average, and by up to 1.6 eV."], "members": [{"member": "R–COOH → RCOO* + ½ H₂", "note": "A ring has leant over, and binds the metal through its own carbons, so its values are unlike an upright layer's, which in BEEF-vdW is often the lower.", "rev-vdW-DF2": -1.45, "r²SCAN+rVV10": -1.86, "optB88-vdW": -1.45, "BEEF-vdW": -0.5}, {"member": "R–C≡CH → RCC* + ½ H₂", "note": "A ring has leant over, and binds the metal through its own carbons, so its values are unlike an upright layer's, which in BEEF-vdW is often the lower.", "rev-vdW-DF2": -2.25, "r²SCAN+rVV10": -2.36, "optB88-vdW": -2.05, "BEEF-vdW": -1.09}, {"member": "R–NH₂ → RNH₂*", "note": "Not every molecule has a bond to the face, going by distances. A ring has leant over, and binds the metal through its own carbons, so its values are unlike an upright layer's, which in BEEF-vdW is often the lower.", "rev-vdW-DF2": -1.47, "r²SCAN+rVV10": -1.55, "optB88-vdW": -1.44, "BEEF-vdW": -0.62}, {"member": "R–OH → RO* + ½ H₂", "note": "A ring has leant over, and binds the metal through its own carbons, so its values are unlike an upright layer's, which in BEEF-vdW is often the lower.", "rev-vdW-DF2": -1.26, "r²SCAN+rVV10": -1.52, "optB88-vdW": -1.27, "BEEF-vdW": -0.49}, {"member": "R–PO(OH)₂ → RPO₃* + H₂", "note": "A ring has leant over, and binds the metal through its own carbons, so its values are unlike an upright layer's, which in BEEF-vdW is often the lower.", "rev-vdW-DF2": -1.21, "r²SCAN+rVV10": -1.72, "optB88-vdW": -1.28, "BEEF-vdW": -0.15}, {"member": "R–PO(OH)₂ → RPO₃H* + ½ H₂", "note": "A ring has leant over, and binds the metal through its own carbons, so its values are unlike an upright layer's, which in BEEF-vdW is often the lower.", "rev-vdW-DF2": -2.11, "r²SCAN+rVV10": -2.58, "optB88-vdW": -2.16, "BEEF-vdW": -0.99}, {"member": "R–SH → RS* + ½ H₂", "note": "A ring has leant over, and binds the metal through its own carbons, so its values are unlike an upright layer's, which in BEEF-vdW is often the lower.", "rev-vdW-DF2": -2.35, "r²SCAN+rVV10": -2.57, "optB88-vdW": -2.22, "BEEF-vdW": -1.41}, {"member": "R–SO₃H → RSO₃* + ½ H₂", "note": "A ring has leant over, and binds the metal through its own carbons, so its values are unlike an upright layer's, which in BEEF-vdW is often the lower.", "rev-vdW-DF2": -1.88, "r²SCAN+rVV10": -2.3, "optB88-vdW": -1.95, "BEEF-vdW": -0.9}], "agreement": {"margin": 0.1, "all methods": {"on_each_member's_sign": {"agree": 8, "disagree": 0}, "on_each_pair's_order": {"agree": 18, "disagree": 4, "too_close_to_tell": 6}}, "r²SCAN+rVV10 against rev-vdW-DF2": {"on_each_member's_sign": {"agree": 8, "disagree": 0}, "on_each_pair's_order": {"agree": 20, "disagree": 2, "too_close_to_tell": 6}, "mean_difference": -0.31, "mean_absolute_difference_as_percent_of_the_mean_size": 17.7, "mean_absolute_difference_in_changes_between_members_as_percent_of_their_mean_size": 36.3}, "optB88-vdW against rev-vdW-DF2": {"on_each_member's_sign": {"agree": 8, "disagree": 0}, "on_each_pair's_order": {"agree": 22, "disagree": 1, "too_close_to_tell": 5}, "mean_difference": 0.02, "mean_absolute_difference_as_percent_of_the_mean_size": 4.0, "mean_absolute_difference_in_changes_between_members_as_percent_of_their_mean_size": 20.5}, "BEEF-vdW against rev-vdW-DF2": {"on_each_member's_sign": {"agree": 8, "disagree": 0}, "on_each_pair's_order": {"agree": 22, "disagree": 0, "too_close_to_tell": 6}, "mean_difference": 0.979, "mean_absolute_difference_as_percent_of_the_mean_size": 56.0, "mean_absolute_difference_in_changes_between_members_as_percent_of_their_mean_size": 29.2}}}, {"quantity": "the change of work function, in eV", "methods_and_checks": ["Plane-wave PAW DFT in VASP 6.6.1, at 0 K with no vibrations. rev-vdW-DF2 relaxed the structures, and r²SCAN+rVV10, optB88-vdW and BEEF-vdW are single points on those. These calculations missed our marks against measured monolayers, as their changes of work function are off by 69 to 87%, mostly too negative, and their energies are unchecked. A second, harder search of 55 random layers found a packing over 0.1 eV lower for 3 of them, by up to 0.3 eV (16%). It moved their changes of work function, which depend strongly on the packing, by about 0.14 eV (12%) on average, and by up to 1.6 eV."], "members": [{"member": "R–COOH → RCOO* + ½ H₂", "note": "A ring has leant over, and binds the metal through its own carbons, so its values are unlike an upright layer's, which in BEEF-vdW is often the lower.", "rev-vdW-DF2": -1.47, "r²SCAN+rVV10": -1.37, "optB88-vdW": -1.44, "BEEF-vdW": -1.3}, {"member": "R–C≡CH → RCC* + ½ H₂", "note": "A ring has leant over, and binds the metal through its own carbons, so its values are unlike an upright layer's, which in BEEF-vdW is often the lower.", "rev-vdW-DF2": -1.6, "r²SCAN+rVV10": -1.4, "optB88-vdW": -1.56, "BEEF-vdW": -1.41}, {"member": "R–NH₂ → RNH₂*", "note": "Not every molecule has a bond to the face, going by distances. A ring has leant over, and binds the metal through its own carbons, so its values are unlike an upright layer's, which in BEEF-vdW is often the lower.", "rev-vdW-DF2": -1.97, "r²SCAN+rVV10": -1.89, "optB88-vdW": -1.95, "BEEF-vdW": -1.83}, {"member": "R–OH → RO* + ½ H₂", "note": "A ring has leant over, and binds the metal through its own carbons, so its values are unlike an upright layer's, which in BEEF-vdW is often the lower.", "rev-vdW-DF2": -1.35, "r²SCAN+rVV10": -1.17, "optB88-vdW": -1.29, "BEEF-vdW": -1.15}, {"member": "R–PO(OH)₂ → RPO₃* + H₂", "note": "A ring has leant over, and binds the metal through its own carbons, so its values are unlike an upright layer's, which in BEEF-vdW is often the lower.", "rev-vdW-DF2": -0.16, "r²SCAN+rVV10": 0.13, "optB88-vdW": -0.09, "BEEF-vdW": 0.07}, {"member": "R–PO(OH)₂ → RPO₃H* + ½ H₂", "note": "A ring has leant over, and binds the metal through its own carbons, so its values are unlike an upright layer's, which in BEEF-vdW is often the lower.", "rev-vdW-DF2": -1.66, "r²SCAN+rVV10": -1.54, "optB88-vdW": -1.61, "BEEF-vdW": -1.46}, {"member": "R–SH → RS* + ½ H₂", "note": "A ring has leant over, and binds the metal through its own carbons, so its values are unlike an upright layer's, which in BEEF-vdW is often the lower.", "rev-vdW-DF2": -1.81, "r²SCAN+rVV10": -1.64, "optB88-vdW": -1.75, "BEEF-vdW": -1.6}, {"member": "R–SO₃H → RSO₃* + ½ H₂", "note": "A ring has leant over, and binds the metal through its own carbons, so its values are unlike an upright layer's, which in BEEF-vdW is often the lower.", "rev-vdW-DF2": -0.44, "r²SCAN+rVV10": -0.28, "optB88-vdW": -0.39, "BEEF-vdW": -0.24}], "agreement": {"margin": 0.3, "all methods": {"on_each_member's_sign": {"agree": 6, "disagree": 0, "too_close_to_tell": 2}, "on_each_pair's_order": {"agree": 18, "disagree": 0, "too_close_to_tell": 10}}, "r²SCAN+rVV10 against rev-vdW-DF2": {"on_each_member's_sign": {"agree": 6, "disagree": 0, "too_close_to_tell": 2}, "on_each_pair's_order": {"agree": 18, "disagree": 0, "too_close_to_tell": 10}, "mean_difference": 0.163, "mean_absolute_difference_as_percent_of_the_mean_size": 12.4, "mean_absolute_difference_in_changes_between_members_as_percent_of_their_mean_size": 10.5}, "optB88-vdW against rev-vdW-DF2": {"on_each_member's_sign": {"agree": 7, "disagree": 0, "too_close_to_tell": 1}, "on_each_pair's_order": {"agree": 19, "disagree": 0, "too_close_to_tell": 9}, "mean_difference": 0.0475, "mean_absolute_difference_as_percent_of_the_mean_size": 3.6, "mean_absolute_difference_in_changes_between_members_as_percent_of_their_mean_size": 2.7}, "BEEF-vdW against rev-vdW-DF2": {"on_each_member's_sign": {"agree": 6, "disagree": 0, "too_close_to_tell": 2}, "on_each_pair's_order": {"agree": 18, "disagree": 0, "too_close_to_tell": 10}, "mean_difference": 0.193, "mean_absolute_difference_as_percent_of_the_mean_size": 14.7, "mean_absolute_difference_in_changes_between_members_as_percent_of_their_mean_size": 4.2}}}]}